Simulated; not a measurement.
{"material": "P4₂/mnm IrO₂(100) on Pnma YScO₃(100)", "family": "metals on semiconductors and insulators", "design": {"substrate": "YScO3", "film": "IrO2", "fit": 1}, "method": "One abrupt interface between two stoichiometric slabs in vacuum, at 0 K, with the film strained to the substrate. Indices are on the axes of each space group's standard setting. Each crystal was relaxed beforehand in r²SCAN+rVV10 in VASP. The learned potential PET-MAD ranked its faces and endings, and with D3 chose the arrangement, and but for magnetic metals and some other magnets set the film's thinning and inner displacements and each slab's far face, which DFT holds as they are. r²SCAN+rVV10 in our DFT code (PAW, 480 eV, dipole correction) relaxed up to 6 Å on each side of the interface, and the same atoms of each slab alone, for up to three pairs of endings. The values are those of the pair with the highest work of separation less the cost of its two cuts, which is the potential's less what the bare slabs gain in DFT. Band edges are those of the unstrained bulk crystals in HSE06, plus any spin–orbit shift from r²SCAN in VASP, lined up by the atoms' potentials in each slab's middle, and followed to the interface along any field there.", "check_against_measurements": {"summary": "The barriers were compared with published measurements on 249 pairs, whatever face was measured and with a pair's two barriers related by its measured gap, and were 0.45 eV off for electrons and 0.53 for holes (root mean square), with the largest misses on wide gaps. Their differences between two substrates under one metal beat predicting none, though for electrons only narrowly without the gaps of over 5 eV, but those between two metals on one substrate didn't: they were 0.44 eV off against 0.38, though 70% of those measured at 0.2 eV or more had the right sign. The works were compared with those of 62 pairs, mostly from liquid drops on ceramics or glass and then raised by 28% (the median by which the solid metals' calculated surface energies exceed their liquids' measured surface tensions), and were 0.76 J/m² too high on average, most of all on nitrides, SiC and diamond, and their differences were worse than predicting none (1.04 against 0.54 J/m²). The dipole is unchecked. Where two metals' barriers were calculated to differ by 0.65 eV or more, the measured difference was typically a third of that, so a ranking of metals is the calculation's, and may not hold in real contacts. The 25 electron barriers that were calculated at 0.6 eV or less, with 1.5 eV or more for holes, were 0.5 eV too low on average. About a fifth of the library was added after this comparison: most of its magnets, ordered alloys and semimetals, every crystal of over 24 atoms, and those with Pr, Nd or a noble gas. Eleven electron barriers with those metals, seven of them Cr's, were then 0.77 eV off, or 0.43 without Cr on BN, which was 2.2 eV too low. Three more were stopped unfinished.", "properties": {"electron barrier": {"bar": "missed, with an error in a change of substrate of 0.63 eV, against a bar of 0.40 and 1.31 for predicting no change", "least_change_taken_as_resolved": "0.65 eV"}, "hole barrier": {"bar": "missed, with an error in a change of substrate of 0.80 eV, against a bar of 0.40 and 1.71 for predicting no change", "least_change_taken_as_resolved": "0.8 eV"}}, "failed": {"a barrier's change between two metals on one substrate": "an error of 0.44 eV, against a bar of 0.40 and 0.38 for predicting no change", "work of separation": "an error in a change of 1.04 J/m², against a bar of 0.45 and 0.54 for predicting no change"}}, "known_limit": "Against measurements of liquid metals on crystals with a gap, this method's works of separation did worse than predicting no change. They are those of ideal, clean faces, and can be many times the measured ones, above all on diamond, SiC and nitrides.", "warnings": ["Nothing tests how far the two crystals would react in time, or whether this interface could be grown. Other faces, endings or oxygen contents can give very different values."], "caution": "Some of these results are doubtful; see the notes after them.", "substrate": {"formula": "YScO3", "space_group": "Pnma", "lattice_lengths_A": [5.715, 7.888, 5.417], "face": "(100)", "cells_in_the_ending": 1, "outer_planes_before_relaxing": "O₂, YO at 0.8 Å, Sc₂ at 1.1 Å, YO at 1.4 Å", "on_the_relaxed_bare_face": "each element's outermost atom lies at a depth of 0.0 Å for O, 0.7 Å for Y and 0.9 Å for Sc", "hse06_gap_eV": 6.3, "r2scan_rvv10_gap_without_spin_orbit_coupling_eV": 5.03, "spin_orbit_coupling_included": true, "bare_ionisation_energy_eV": 7.09, "bare_electron_affinity_eV": 0.79}, "film": {"formula": "IrO2", "space_group": "P4_2/mnm", "lattice_lengths_A": [4.47, 4.47, 3.159], "face": "(100)", "cells_in_the_ending": 1, "outer_planes_before_relaxing": "O, Ir at 0.9 Å, O at 1.7 Å, O at 2.2 Å", "on_the_relaxed_bare_face": "each element's outermost atom lies at a depth of 0.0 Å for O and 0.9 Å for Ir", "note": "The lattice lengths are the unstrained crystal's, and the bare levels the strained film's.", "bare_work_function_eV": 6.22}, "fit": "3 cells of IrO₂(100) on 1 of YScO₃(100), with [01-1] along [001], in 42.7 Å² and 124 atoms; the film is strained by +1.9% and −1.0% in the plane and −0.3% along its normal", "values": {"electron_barrier_eV": 3.42, "hole_barrier_eV": 2.88, "work_of_separation_J_per_m2": 3.01, "shortest_distance_across_A": 1.95, "interface_dipole_eV": 2.01}, "standard_errors": {}, "definitions": {"electron_barrier_eV": "The substrate's conduction edge less the Fermi level.", "hole_barrier_eV": "The Fermi level less the substrate's valence edge.", "work_of_separation_J_per_m2": "The energy to part the interface into two relaxed slabs, with the film still strained.", "shortest_distance_across_A": "The shortest distance between an atom of the substrate and one of the film.", "interface_dipole_eV": "How far joining raises the film's levels against the substrate's, from where a common vacuum level puts them."}, "search": ["the learned potential PET-MAD, with D3's dispersion, relaxed 32 placings, and has a work of separation of 2.89 J/m² for this one", "YScO₃ ends, before relaxing and in one cell of its face, in O₂, YO at 0.8 Å, Sc₂ at 1.1 Å, YO at 1.4 Å", "IrO₂ ends, before relaxing and in one cell of its face, in O, Ir at 0.9 Å, O at 1.7 Å, O at 2.2 Å"], "other_endings": [], "bonding": "shortest distance across 1.95 Å (Ir–O, the film's atom first); contacts within 1.17 times their covalent radii and 0.7 Å of both atoms' shortest: Ir–O 7.0 per nm² at 1.95–2.17 Å, O–Sc 4.7 per nm² at 2.00–2.13 Å, O–Y 7.0 per nm² at 2.24–2.63 Å", "structure": {"cell_A": [[5.417, 0.0, 0.0], [0.0, 7.888, 0.0], [0.0, 0.0, 46.08]], "symbols": "O O Y O Sc Sc O Y O O O O Y O Sc Sc O Y O O O O Y O Sc Sc O Y O O O O Y O Sc Sc O Y O O O O Y O Sc Sc O Y O O O O Y O Sc Sc O Y O O O O Y O Sc Sc O Y O O O Ir O O Ir O O Ir O O Ir O O Ir O O Ir O O Ir O O Ir O O Ir O O Ir O O Ir O O Ir O O Ir O O Ir O O Ir O O Ir O O Ir O O Ir O", "substrate_atoms": 70, "positions_from_the_learned_potential_A": [[3.43, 3.81, 6.69], [3.43, 0.14, 6.69], [2.8, 5.92, 7.37], [0.57, 1.97, 7.14], [5.25, 0.12, 7.55], [5.25, 3.83, 7.55], [4.91, 5.92, 7.7], [2.65, 1.98, 7.7], [1.57, 4.49, 8.65], [1.57, 7.35, 8.65], [4.4, 3.44, 9.3], [4.4, 0.51, 9.3], [0.15, 5.92, 9.97], [1.99, 1.97, 9.97], [2.67, 0.02, 10.33], [2.67, 3.92, 10.34], [3.39, 5.92, 10.58], [5.3, 1.97, 10.73], [1.04, 4.48, 11.48], [1.05, 7.35, 11.48], [3.73, 3.41, 12.09], [3.73, 0.53, 12.09], [2.61, 5.92, 12.83], [0.7, 1.97, 12.87], [0.0, 0.0, 13.19], [0.0, 3.94, 13.19], [4.71, 5.92, 13.52], [2.81, 1.97, 13.56], [1.68, 4.48, 14.29], [1.68, 7.36, 14.29], [4.39, 3.41, 14.95], [4.39, 0.53, 14.95], [0.1, 5.92, 15.69], [2.01, 1.97, 15.72], [2.71, 0.0, 16.05], [2.71, 3.94, 16.05], [3.41, 5.92, 16.38], [5.31, 1.97, 16.41], [1.03, 4.48, 17.15], [1.03, 7.36, 17.15], [3.73, 3.41, 17.81], [3.73, 0.53, 17.81], [2.61, 5.92, 18.54], [0.7, 1.97, 18.58], [0.0, 0.0, 18.91], [0.0, 3.94, 18.91], [4.71, 5.92, 19.23], [2.81, 1.97, 19.27], [1.68, 4.48, 20.01], [1.68, 7.36, 20.01], [4.38, 3.46, 20.65], [4.38, 0.54, 20.6], [0.12, 5.91, 21.41], [2.04, 1.99, 21.45], [2.74, 7.86, 21.76], [2.72, 3.96, 21.75], [3.45, 5.92, 22.15], [5.31, 2.0, 22.06], [1.02, 4.46, 22.89], [1.11, 7.28, 22.95], [3.72, 3.61, 23.57], [3.85, 0.63, 23.29], [2.41, 5.68, 24.28], [0.59, 1.96, 24.14], [5.34, 0.03, 24.62], [0.03, 3.87, 24.76], [0.33, 5.97, 25.34], [2.7, 1.94, 24.79], [1.85, 3.76, 25.63], [3.8, 0.44, 25.85], [1.64, 3.04, 39.39], [0.28, 4.03, 38.41], [0.43, 2.18, 37.58], [1.34, 4.83, 37.02], [2.95, 4.02, 36.18], [4.57, 3.2, 35.33], [1.86, 3.21, 34.77], [0.25, 4.02, 33.93], [0.43, 2.19, 33.12], [1.33, 4.82, 32.52], [2.96, 4.01, 31.7], [4.58, 3.2, 30.87], [1.88, 3.21, 30.29], [0.26, 4.03, 29.47], [0.45, 2.23, 28.63], [1.33, 4.87, 28.06], [2.94, 4.09, 27.25], [4.45, 3.11, 26.31], [5.25, 5.67, 39.39], [3.89, 6.66, 38.41], [4.04, 4.81, 37.58], [4.95, 7.46, 37.02], [1.15, 6.65, 36.18], [2.76, 5.83, 35.33], [0.06, 5.84, 34.77], [3.86, 6.65, 33.93], [4.04, 4.82, 33.12], [4.94, 7.45, 32.52], [1.15, 6.65, 31.7], [2.76, 5.83, 30.86], [0.06, 5.84, 30.3], [3.86, 6.64, 29.46], [4.06, 4.81, 28.66], [4.98, 7.45, 28.08], [1.18, 6.66, 27.18], [2.88, 5.91, 26.45], [3.45, 0.41, 39.39], [2.09, 1.4, 38.41], [2.24, 7.44, 37.58], [3.14, 2.2, 37.02], [4.76, 1.39, 36.18], [0.96, 0.58, 35.33], [3.67, 0.58, 34.77], [2.05, 1.39, 33.93], [2.23, 7.45, 33.12], [3.14, 2.19, 32.52], [4.76, 1.38, 31.7], [0.96, 0.58, 30.87], [3.67, 0.57, 30.29], [2.05, 1.39, 29.46], [2.23, 7.45, 28.64], [3.11, 2.19, 28.04], [4.76, 1.37, 27.27], [1.02, 0.59, 26.34]], "relaxed_positions_A": [[3.43, 3.81, 6.69], [3.43, 0.14, 6.69], [2.8, 5.92, 7.37], [0.57, 1.97, 7.14], [5.25, 0.12, 7.55], [5.25, 3.83, 7.55], [4.91, 5.92, 7.7], [2.65, 1.98, 7.7], [1.57, 4.49, 8.65], [1.57, 7.35, 8.65], [4.4, 3.44, 9.3], [4.4, 0.51, 9.3], [0.15, 5.92, 9.97], [1.99, 1.97, 9.97], [2.67, 0.02, 10.33], [2.67, 3.92, 10.34], [3.39, 5.92, 10.58], [5.3, 1.97, 10.73], [1.04, 4.48, 11.48], [1.05, 7.35, 11.48], [3.73, 3.41, 12.09], [3.73, 0.53, 12.09], [2.61, 5.92, 12.83], [0.7, 1.97, 12.87], [0.0, 0.0, 13.19], [0.0, 3.94, 13.19], [4.71, 5.92, 13.52], [2.81, 1.97, 13.56], [1.68, 4.48, 14.29], [1.68, 7.36, 14.29], [4.39, 3.41, 14.95], [4.39, 0.53, 14.95], [0.1, 5.92, 15.69], [2.01, 1.97, 15.72], [2.71, 0.0, 16.05], [2.71, 3.94, 16.05], [3.41, 5.92, 16.38], [5.31, 1.97, 16.41], [1.03, 4.48, 17.15], [1.03, 7.36, 17.15], [3.73, 3.41, 17.81], [3.73, 0.53, 17.81], [2.61, 5.92, 18.54], [0.7, 1.97, 18.58], [0.0, 0.0, 18.91], [0.0, 3.94, 18.91], [4.71, 5.92, 19.23], [2.81, 1.97, 19.27], [1.68, 4.48, 20.01], [1.68, 7.36, 20.01], [4.38, 3.46, 20.65], [4.38, 0.53, 20.61], [0.11, 5.91, 21.41], [2.04, 1.98, 21.46], [2.74, 7.86, 21.77], [2.72, 3.95, 21.76], [3.45, 5.92, 22.16], [5.31, 2.0, 22.06], [1.02, 4.45, 22.89], [1.12, 7.28, 22.97], [3.71, 3.61, 23.58], [3.85, 0.63, 23.3], [2.41, 5.67, 24.28], [0.58, 1.96, 24.14], [5.32, 0.03, 24.62], [0.02, 3.88, 24.76], [0.33, 5.97, 25.33], [2.68, 1.92, 24.8], [1.85, 3.75, 25.63], [3.8, 0.44, 25.87], [1.66, 3.05, 39.38], [0.31, 4.04, 38.4], [0.45, 2.2, 37.57], [1.36, 4.84, 37.02], [2.98, 4.03, 36.18], [4.59, 3.22, 35.33], [1.89, 3.22, 34.77], [0.27, 4.04, 33.93], [0.45, 2.21, 33.11], [1.35, 4.83, 32.51], [2.98, 4.02, 31.7], [4.6, 3.21, 30.87], [1.89, 3.2, 30.3], [0.28, 4.03, 29.47], [0.47, 2.24, 28.63], [1.35, 4.88, 28.09], [2.94, 4.08, 27.26], [4.43, 3.1, 26.3], [5.28, 5.68, 39.38], [3.92, 6.67, 38.4], [4.06, 4.83, 37.57], [4.97, 7.47, 37.02], [1.17, 6.66, 36.18], [2.79, 5.85, 35.33], [0.08, 5.85, 34.77], [3.88, 6.66, 33.93], [4.06, 4.84, 33.11], [4.97, 7.46, 32.51], [1.17, 6.66, 31.7], [2.78, 5.84, 30.86], [0.06, 5.84, 30.32], [3.88, 6.65, 29.46], [4.08, 4.81, 28.66], [5.0, 7.46, 28.09], [1.18, 6.66, 27.2], [2.88, 5.9, 26.46], [3.47, 0.42, 39.38], [2.11, 1.41, 38.4], [2.26, 7.46, 37.57], [3.17, 2.21, 37.02], [4.78, 1.4, 36.18], [0.98, 0.59, 35.33], [3.69, 0.59, 34.77], [2.08, 1.41, 33.93], [2.26, 7.47, 33.11], [3.16, 2.2, 32.51], [4.78, 1.39, 31.7], [0.97, 0.58, 30.87], [3.68, 0.57, 30.3], [2.07, 1.39, 29.46], [2.24, 7.46, 28.64], [3.13, 2.2, 28.07], [4.77, 1.36, 27.29], [1.02, 0.59, 26.35]], "largest_force_eV_per_A": 0.019}, "notes_on_the_results": {"warnings": ["The joined cell has rearranged, moving an atom of O in YScO₃ by 2.3 Å, and another search could end elsewhere."]}, "run_times": ["structure search with the learned potential PET-MAD and D3 (124 atoms): 374 s on 16 vCPUs (AMD EPYC).", "r²SCAN+rVV10 potentials and edges of a bulk crystal in our DFT code (20 atoms): 13 s on 16 vCPUs (AMD EPYC).", "HSE06 band edges of a bulk crystal in our DFT code (20 atoms): 14 s on 60 vCPUs (AMD EPYC).", "r²SCAN+rVV10 relaxation of a slab in our DFT code, 3 runs (54 to 124 atoms): 46 to 296 s each on 16 vCPUs (AMD EPYC, Intel Xeon).", "r²SCAN+rVV10 single point of a slab in our DFT code, 3 runs (54 to 124 atoms): 48 to 628 s each on 16 vCPUs (AMD EPYC, Intel Xeon)."]}